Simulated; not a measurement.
{"material": "Pm-3m NiAl(110) on C2/m GaTe(20-1)", "family": "metals on semiconductors and insulators", "design": {"substrate": "GaTe", "film": "NiAl", "fit": 1}, "method": "One abrupt interface between two stoichiometric slabs in vacuum, at 0 K, with the film strained to the substrate. Indices are on the axes of each space group's standard setting. Each crystal was relaxed beforehand in r²SCAN+rVV10 in VASP. The learned potential PET-MAD ranked its faces and endings, and with D3 chose the arrangement, and but for magnetic metals and some other magnets set the film's thinning and inner displacements and each slab's far face, which DFT holds as they are. r²SCAN+rVV10 in our DFT code (PAW, 480 eV, dipole correction) relaxed up to 6 Å on each side of the interface, and the same atoms of each slab alone, for up to three pairs of endings. The values are those of the pair with the highest work of separation less the cost of its two cuts, which is the potential's less what the bare slabs gain in DFT. Band edges are those of the unstrained bulk crystals in HSE06, plus any spin–orbit shift from r²SCAN in VASP, lined up by the atoms' potentials in each slab's middle, and followed to the interface along any field there.", "check_against_measurements": {"summary": "The barriers were compared with published measurements on 249 pairs, whatever face was measured and with a pair's two barriers related by its measured gap, and were 0.45 eV off for electrons and 0.53 for holes (root mean square), with the largest misses on wide gaps. Their differences between two substrates under one metal beat predicting none, though for electrons only narrowly without the gaps of over 5 eV, but those between two metals on one substrate didn't: they were 0.44 eV off against 0.38, though 70% of those measured at 0.2 eV or more had the right sign. The works were compared with those of 62 pairs, mostly from liquid drops on ceramics or glass and then raised by 28% (the median by which the solid metals' calculated surface energies exceed their liquids' measured surface tensions), and were 0.76 J/m² too high on average, most of all on nitrides, SiC and diamond, and their differences were worse than predicting none (1.04 against 0.54 J/m²). The dipole is unchecked. Where two metals' barriers were calculated to differ by 0.65 eV or more, the measured difference was typically a third of that, so a ranking of metals is the calculation's, and may not hold in real contacts. The 25 electron barriers that were calculated at 0.6 eV or less, with 1.5 eV or more for holes, were 0.5 eV too low on average. About a fifth of the library was added after this comparison: most of its magnets, ordered alloys and semimetals, every crystal of over 24 atoms, and those with Pr, Nd or a noble gas. Eleven electron barriers with those metals, seven of them Cr's, were then 0.77 eV off, or 0.43 without Cr on BN, which was 2.2 eV too low. Three more were stopped unfinished.", "properties": {"electron barrier": {"bar": "missed, with an error in a change of substrate of 0.63 eV, against a bar of 0.40 and 1.31 for predicting no change", "least_change_taken_as_resolved": "0.65 eV"}, "hole barrier": {"bar": "missed, with an error in a change of substrate of 0.80 eV, against a bar of 0.40 and 1.71 for predicting no change", "least_change_taken_as_resolved": "0.8 eV"}}, "failed": {"a barrier's change between two metals on one substrate": "an error of 0.44 eV, against a bar of 0.40 and 0.38 for predicting no change", "work of separation": "an error in a change of 1.04 J/m², against a bar of 0.45 and 0.54 for predicting no change"}}, "known_limit": "Against measurements of liquid metals on crystals with a gap, this method's works of separation did worse than predicting no change. They are those of ideal, clean faces, and can be many times the measured ones, above all on diamond, SiC and nitrides. Our DFT code often warns that a k-mesh, which is shifted off Γ, lacks the crystal's symmetry. For 107 bulk crystals with that warning, the HSE06 gaps were within 0.1 eV of VASP's. Its effect on the slabs is untested.", "warnings": ["Nothing tests how far the two crystals would react in time, or whether this interface could be grown. Other faces, endings or oxygen contents can give very different values."], "substrate": {"formula": "GaTe", "space_group": "C2/m", "lattice_lengths_A": [17.613, 4.071, 10.493], "face": "(20-1)", "cells_in_the_ending": 1, "outer_planes_before_relaxing": "Te, Te₂ at 0.8 Å, Ga₂ at 1.5 Å, Ga at 2.4 Å", "on_the_relaxed_bare_face": "each element's outermost atom lies at a depth of 0.0 Å for Te and 1.3 Å for Ga", "hse06_gap_eV": 1.65, "r2scan_rvv10_gap_without_spin_orbit_coupling_eV": 1.33, "spin_orbit_coupling_included": true, "bare_ionisation_energy_eV": 5.04, "bare_electron_affinity_eV": 3.39}, "film": {"formula": "NiAl", "space_group": "Pm-3m", "lattice_lengths_A": [2.857, 2.857, 2.857], "face": "(110)", "cells_in_the_ending": 1, "outer_planes_before_relaxing": "NiAl, NiAl at 2.0 Å", "on_the_relaxed_bare_face": "each element's outermost atom lies at a depth of 0.0 Å for Al and 0.2 Å for Ni", "note": "The lattice lengths are the unstrained crystal's, and the bare levels the strained film's.", "bare_work_function_eV": 4.84}, "fit": "13 cells of NiAl(110) on 3 of GaTe(20-1), with [1-1-4] along [1-12], in 144.6 Å² and 264 atoms; the film is strained by +1.3% and −4.9% in the plane and +1.5% along its normal", "values": {"electron_barrier_eV": 0.76, "hole_barrier_eV": 0.89, "work_of_separation_J_per_m2": 0.34, "shortest_distance_across_A": 2.55, "interface_dipole_eV": 0.69}, "standard_errors": {}, "definitions": {"electron_barrier_eV": "The substrate's conduction edge less the Fermi level.", "hole_barrier_eV": "The Fermi level less the substrate's valence edge.", "work_of_separation_J_per_m2": "The energy to part the interface into two relaxed slabs, with the film still strained.", "shortest_distance_across_A": "The shortest distance between an atom of the substrate and one of the film.", "interface_dipole_eV": "How far joining raises the film's levels against the substrate's, from where a common vacuum level puts them."}, "search": ["the learned potential PET-MAD, with D3's dispersion, relaxed 32 placings, and has a work of separation of 0.33 J/m² for this one", "GaTe ends, before relaxing and in one cell of its face, in Te, Te₂ at 0.8 Å, Ga₂ at 1.5 Å, Ga at 2.4 Å", "NiAl ends, before relaxing and in one cell of its face, in NiAl, NiAl at 2.0 Å"], "other_endings": [], "bonding": "shortest distance across 2.55 Å (Ni–Te, the film's atom first); contacts within 1.17 times their covalent radii and 0.7 Å of both atoms' shortest: Ni–Te 2.1 per nm² at 2.55–2.61 Å", "structure": {"cell_A": [[-2.036, 11.842, 0.0], [-12.214, 0.0, 0.0], [0.0, 0.0, 48.0]], "symbols": "Te Te Te Ga Ga Ga Ga Ga Ga Te Te Te Te Te Te Ga Ga Ga Ga Ga Ga Te Te Te Te Te Te Ga Ga Ga Ga Ga Ga Te Te Te Te Te Te Ga Ga Ga Ga Ga Ga Te Te Te Te Te Te Ga Ga Ga Ga Ga Ga Te Te Te Te Te Te Ga Ga Ga Ga Ga Ga Te Te Te Te Te Te Ga Ga Ga Ga Ga Ga Te Te Te Te Te Te Ga Ga Ga Ga Ga Ga Te Te Te Te Te Te Ga Ga Ga Ga Ga Ga Te Te Te Ni Al Ni Al Ni Al Ni Al Ni Al Ni Al Ni Al Ni Al Ni Al Ni Al Ni Al Ni Al Ni Al Ni Al Ni Al Ni Al Ni Al Ni Al Ni Al Ni Al Ni Al Ni Al Ni Al Ni Al Ni Al Ni Al Ni Al Ni Al Ni Al Ni Al Ni Al Ni Al Ni Al Ni Al Ni Al Ni Al Ni Al Ni Al Ni Al Ni Al Ni Al Ni Al Ni Al Ni Al Ni Al Ni Al Ni Al Ni Al Ni Al Ni Al Ni Al Ni Al Ni Al Ni Al Ni Al Ni Al Ni Al Ni Al Ni Al Ni Al Ni Al Ni Al Ni Al Ni Al Ni Al Ni Al Ni Al Ni Al Ni Al Ni Al Ni Al Ni Al Ni Al Ni Al Ni Al Ni Al Ni Al Ni Al", "substrate_atoms": 108, "positions_from_the_learned_potential_A": [[-4.07, 9.13, 7.3], [-4.08, 0.96, 8.03], [-6.11, 5.48, 8.13], [-6.11, 10.21, 8.65], [-4.08, 7.02, 8.92], [-6.11, 1.57, 9.65], [-6.11, 3.9, 10.32], [-6.11, 10.29, 11.07], [-4.07, 7.12, 11.33], [-4.07, 11.84, 11.84], [-4.07, 4.53, 11.95], [-6.11, 8.2, 12.69], [-4.07, 1.85, 14.84], [-6.11, 5.51, 15.57], [-4.07, 10.05, 15.69], [-6.11, 2.92, 16.18], [-6.11, 11.6, 16.47], [-4.07, 6.13, 17.21], [-4.07, 8.47, 17.86], [-6.11, 2.99, 18.6], [-6.11, 11.67, 18.89], [-4.07, 4.54, 19.38], [-6.11, 9.08, 19.5], [-6.11, 0.9, 20.23], [-6.11, 6.39, 22.38], [-4.07, 10.06, 23.12], [-4.07, 2.74, 23.19], [-4.07, 7.47, 23.74], [-6.09, 4.29, 23.98], [-6.11, 10.67, 24.74], [-4.05, 1.17, 25.38], [-4.08, 7.6, 26.16], [-6.08, 4.34, 26.41], [-6.12, 9.13, 26.98], [-6.08, 1.75, 27.04], [-4.05, 5.49, 27.83], [-12.21, 9.13, 7.3], [-12.22, 0.96, 8.03], [-2.04, 5.48, 8.13], [-2.04, 10.21, 8.65], [-12.22, 7.02, 8.92], [-2.04, 1.57, 9.65], [-2.04, 3.9, 10.32], [-2.03, 10.29, 11.07], [-12.21, 7.12, 11.33], [-12.21, 11.84, 11.84], [-12.21, 4.53, 11.95], [-2.04, 8.2, 12.69], [-12.21, 1.85, 14.84], [-2.04, 5.51, 15.57], [-12.21, 10.05, 15.69], [-2.04, 2.92, 16.18], [-2.04, 11.6, 16.47], [-12.21, 6.13, 17.21], [-12.21, 8.47, 17.86], [-2.04, 2.99, 18.6], [-2.04, 11.67, 18.89], [-12.21, 4.54, 19.38], [-2.04, 9.08, 19.5], [-2.04, 0.9, 20.23], [-2.04, 6.39, 22.38], [-12.21, 10.06, 23.12], [-12.22, 2.75, 23.19], [-12.22, 7.47, 23.75], [-2.04, 4.29, 23.98], [-2.04, 10.67, 24.74], [-12.2, 1.17, 25.38], [-12.22, 7.62, 26.18], [-2.05, 4.35, 26.41], [-2.05, 9.15, 26.97], [-2.03, 1.77, 27.03], [-12.19, 5.45, 27.73], [-8.14, 9.13, 7.3], [-8.15, 0.96, 8.03], [-10.18, 5.48, 8.13], [-10.18, 10.21, 8.65], [-8.15, 7.02, 8.92], [-10.18, 1.57, 9.65], [-10.18, 3.9, 10.32], [-10.18, 10.29, 11.07], [-8.14, 7.12, 11.33], [-8.14, 11.84, 11.84], [-8.14, 4.53, 11.95], [-10.18, 8.2, 12.69], [-8.14, 1.85, 14.84], [-10.18, 5.51, 15.57], [-8.14, 10.05, 15.69], [-10.18, 2.92, 16.18], [-10.18, 11.6, 16.47], [-8.14, 6.13, 17.21], [-8.14, 8.47, 17.86], [-10.18, 2.99, 18.6], [-10.18, 11.67, 18.89], [-8.14, 4.54, 19.38], [-10.18, 9.08, 19.5], [-10.18, 0.9, 20.23], [-10.18, 6.39, 22.38], [-8.14, 10.06, 23.12], [-8.13, 2.75, 23.2], [-8.14, 7.46, 23.76], [-10.18, 4.28, 23.95], [-10.18, 10.67, 24.74], [-8.12, 1.17, 25.39], [-8.15, 7.6, 26.2], [-10.17, 4.31, 26.37], [-10.19, 9.14, 26.98], [-10.17, 1.74, 27.04], [-8.15, 5.39, 27.78], [-5.34, 9.67, 40.54], [-3.61, 7.85, 40.7], [-3.38, 9.21, 38.54], [-5.57, 8.3, 38.58], [-5.34, 9.67, 36.54], [-3.61, 7.84, 36.53], [-3.38, 9.2, 34.48], [-5.58, 8.3, 34.5], [-5.35, 9.66, 32.48], [-3.62, 7.83, 32.4], [-3.39, 9.22, 30.47], [-5.58, 8.32, 30.35], [-9.25, 10.58, 40.54], [-7.53, 8.76, 40.7], [-7.29, 10.12, 38.54], [-9.49, 9.21, 38.58], [-9.25, 10.58, 36.54], [-7.53, 8.76, 36.53], [-7.3, 10.13, 34.49], [-9.49, 9.22, 34.51], [-9.26, 10.58, 32.49], [-7.54, 8.76, 32.45], [-7.3, 10.13, 30.49], [-9.49, 9.24, 30.32], [-13.17, 11.49, 40.54], [-11.44, 9.67, 40.7], [-11.21, 11.03, 38.54], [-13.4, 10.12, 38.58], [-13.17, 11.49, 36.54], [-11.44, 9.67, 36.53], [-11.21, 11.04, 34.49], [-13.4, 10.12, 34.51], [-13.17, 11.49, 32.5], [-11.45, 9.67, 32.46], [-11.22, 11.04, 30.5], [-13.4, 10.15, 30.32], [-5.81, 6.93, 40.54], [-4.08, 5.11, 40.7], [-3.85, 6.48, 38.54], [-6.04, 5.57, 38.58], [-5.81, 6.93, 36.54], [-4.08, 5.11, 36.53], [-3.86, 6.48, 34.47], [-6.04, 5.57, 34.5], [-5.81, 6.94, 32.49], [-4.09, 5.12, 32.43], [-3.84, 6.44, 30.32], [-6.06, 5.58, 30.46], [-9.72, 7.84, 40.54], [-8.0, 6.02, 40.7], [-7.76, 7.39, 38.54], [-9.96, 6.48, 38.58], [-9.72, 7.84, 36.54], [-8.0, 6.02, 36.53], [-7.77, 7.39, 34.49], [-9.96, 6.47, 34.49], [-9.73, 7.86, 32.5], [-8.01, 6.02, 32.43], [-7.76, 7.42, 30.5], [-9.98, 6.55, 30.42], [-13.64, 8.76, 40.54], [-11.91, 6.94, 40.7], [-11.68, 8.3, 38.54], [-1.66, 7.39, 38.58], [-13.64, 8.76, 36.54], [-11.91, 6.93, 36.53], [-11.68, 8.29, 34.48], [-1.66, 7.39, 34.49], [-13.65, 8.76, 32.49], [-11.92, 6.93, 32.42], [-11.69, 8.33, 30.5], [-1.67, 7.43, 30.38], [-6.28, 4.2, 40.54], [-4.55, 2.38, 40.7], [-4.32, 3.75, 38.54], [-6.51, 2.83, 38.58], [-6.28, 4.2, 36.54], [-4.55, 2.38, 36.53], [-4.31, 3.74, 34.49], [-6.51, 2.83, 34.5], [-6.28, 4.2, 32.48], [-4.55, 2.38, 32.44], [-4.34, 3.73, 30.47], [-6.53, 2.82, 30.36], [-10.19, 5.11, 40.54], [-8.47, 3.29, 40.7], [-8.23, 4.66, 38.54], [-10.43, 3.75, 38.58], [-10.19, 5.11, 36.54], [-8.47, 3.29, 36.53], [-8.23, 4.65, 34.47], [-10.43, 3.75, 34.49], [-10.2, 5.12, 32.44], [-8.47, 3.31, 32.4], [-8.26, 4.7, 30.31], [-10.43, 3.7, 30.4], [-1.89, 6.02, 40.54], [-12.38, 4.2, 40.7], [-12.15, 5.57, 38.54], [-2.13, 4.66, 38.58], [-1.89, 6.02, 36.54], [-12.38, 4.2, 36.53], [-12.15, 5.57, 34.48], [-2.13, 4.66, 34.49], [-1.89, 6.02, 32.45], [-12.38, 4.21, 32.43], [-12.16, 5.57, 30.31], [-2.12, 4.6, 30.44], [-2.83, 0.56, 40.54], [-3.14, 10.58, 40.7], [-0.87, 0.1, 38.54], [-5.1, 11.03, 38.58], [-2.83, 0.56, 36.54], [-3.14, 10.58, 36.53], [-0.87, 0.1, 34.49], [-5.1, 11.03, 34.5], [-2.83, 0.56, 32.49], [-3.15, 10.57, 32.44], [-0.88, 0.1, 30.51], [-5.11, 11.04, 30.34], [-6.75, 1.47, 40.54], [-7.06, 11.49, 40.7], [-4.79, 1.01, 38.54], [-6.98, 0.1, 38.58], [-6.75, 1.47, 36.54], [-7.06, 11.49, 36.53], [-4.79, 1.01, 34.49], [-6.98, 0.11, 34.5], [-6.75, 1.47, 32.48], [-7.06, 11.49, 32.44], [-4.8, 1.01, 30.49], [-6.99, 0.09, 30.34], [-10.66, 2.38, 40.54], [-8.94, 0.56, 40.7], [-8.7, 1.92, 38.54], [-10.9, 1.01, 38.58], [-10.66, 2.38, 36.54], [-8.94, 0.56, 36.53], [-8.71, 1.93, 34.48], [-10.9, 1.01, 34.51], [-10.66, 2.37, 32.49], [-8.94, 0.56, 32.45], [-8.71, 1.91, 30.48], [-10.91, 0.99, 30.32], [-2.36, 3.29, 40.54], [-0.64, 1.47, 40.7], [-12.62, 2.83, 38.54], [-2.6, 1.92, 38.58], [-2.36, 3.29, 36.54], [-0.64, 1.47, 36.53], [-12.62, 2.84, 34.49], [-2.59, 1.92, 34.51], [-2.36, 3.27, 32.5], [-0.64, 1.46, 32.46], [-12.63, 2.8, 30.51], [-2.61, 1.91, 30.31]], "relaxed_positions_A": [[-4.07, 9.13, 7.3], [-4.08, 0.96, 8.03], [-6.11, 5.48, 8.13], [-6.11, 10.21, 8.65], [-4.08, 7.02, 8.92], [-6.11, 1.57, 9.65], [-6.11, 3.9, 10.32], [-6.11, 10.29, 11.07], [-4.07, 7.12, 11.33], [-4.07, 11.84, 11.84], [-4.07, 4.53, 11.95], [-6.11, 8.2, 12.69], [-4.07, 1.85, 14.84], [-6.11, 5.51, 15.57], [-4.07, 10.05, 15.69], [-6.11, 2.92, 16.18], [-6.11, 11.6, 16.47], [-4.07, 6.13, 17.21], [-4.07, 8.47, 17.86], [-6.11, 2.99, 18.6], [-6.11, 11.67, 18.89], [-4.07, 4.54, 19.38], [-6.11, 9.08, 19.5], [-6.11, 0.9, 20.23], [-6.11, 6.39, 22.38], [-4.07, 10.06, 23.12], [-4.08, 2.76, 23.19], [-4.07, 7.47, 23.72], [-6.1, 4.31, 24.0], [-6.1, 10.66, 24.73], [-4.06, 1.16, 25.36], [-4.07, 7.58, 26.15], [-6.07, 4.31, 26.45], [-6.11, 9.12, 26.95], [-6.09, 1.71, 27.02], [-4.05, 5.5, 27.87], [-12.21, 9.13, 7.3], [-12.22, 0.96, 8.03], [-2.04, 5.48, 8.13], [-2.04, 10.21, 8.65], [-12.22, 7.02, 8.92], [-2.04, 1.57, 9.65], [-2.04, 3.9, 10.32], [-2.03, 10.29, 11.07], [-12.21, 7.12, 11.33], [-12.21, 11.84, 11.84], [-12.21, 4.53, 11.95], [-2.04, 8.2, 12.69], [-12.21, 1.85, 14.84], [-2.04, 5.51, 15.57], [-12.21, 10.05, 15.69], [-2.04, 2.92, 16.18], [-2.04, 11.6, 16.47], [-12.21, 6.13, 17.21], [-12.21, 8.47, 17.86], [-2.04, 2.99, 18.6], [-2.04, 11.67, 18.89], [-12.21, 4.54, 19.38], [-2.04, 9.08, 19.5], [-2.04, 0.9, 20.23], [-2.04, 6.39, 22.38], [-12.21, 10.06, 23.12], [-12.24, 2.76, 23.19], [-12.21, 7.47, 23.73], [-2.06, 4.3, 23.99], [-2.04, 10.66, 24.73], [-12.21, 1.16, 25.36], [-12.22, 7.59, 26.16], [-2.05, 4.33, 26.44], [-2.04, 9.14, 26.95], [-2.04, 1.74, 27.01], [-12.19, 5.43, 27.75], [-8.14, 9.13, 7.3], [-8.15, 0.96, 8.03], [-10.18, 5.48, 8.13], [-10.18, 10.21, 8.65], [-8.15, 7.02, 8.92], [-10.18, 1.57, 9.65], [-10.18, 3.9, 10.32], [-10.18, 10.29, 11.07], [-8.14, 7.12, 11.33], [-8.14, 11.84, 11.84], [-8.14, 4.53, 11.95], [-10.18, 8.2, 12.69], [-8.14, 1.85, 14.84], [-10.18, 5.51, 15.57], [-8.14, 10.05, 15.69], [-10.18, 2.92, 16.18], [-10.18, 11.6, 16.47], [-8.14, 6.13, 17.21], [-8.14, 8.47, 17.86], [-10.18, 2.99, 18.6], [-10.18, 11.67, 18.89], [-8.14, 4.54, 19.38], [-10.18, 9.08, 19.5], [-10.18, 0.9, 20.23], [-10.18, 6.39, 22.38], [-8.14, 10.06, 23.12], [-8.13, 2.76, 23.21], [-8.14, 7.46, 23.75], [-10.2, 4.28, 23.95], [-10.17, 10.66, 24.74], [-8.13, 1.16, 25.37], [-8.15, 7.56, 26.2], [-10.18, 4.29, 26.38], [-10.18, 9.12, 26.95], [-10.18, 1.71, 27.01], [-8.16, 5.34, 27.8], [-5.34, 9.67, 40.57], [-3.62, 7.85, 40.73], [-3.38, 9.21, 38.57], [-5.58, 8.3, 38.61], [-5.34, 9.67, 36.57], [-3.62, 7.85, 36.56], [-3.39, 9.2, 34.48], [-5.58, 8.31, 34.52], [-5.35, 9.67, 32.47], [-3.62, 7.83, 32.41], [-3.38, 9.24, 30.5], [-5.57, 8.32, 30.33], [-9.26, 10.58, 40.57], [-7.53, 8.76, 40.73], [-7.3, 10.12, 38.57], [-9.49, 9.21, 38.61], [-9.26, 10.58, 36.57], [-7.53, 8.76, 36.56], [-7.3, 10.13, 34.5], [-9.5, 9.22, 34.53], [-9.26, 10.58, 32.48], [-7.54, 8.77, 32.48], [-7.3, 10.13, 30.52], [-9.49, 9.24, 30.29], [-13.17, 11.49, 40.57], [-11.45, 9.67, 40.73], [-11.21, 11.03, 38.57], [-13.4, 10.12, 38.61], [-13.17, 11.49, 36.57], [-11.45, 9.67, 36.56], [-11.22, 11.04, 34.5], [-13.41, 10.12, 34.53], [-13.17, 11.49, 32.49], [-11.46, 9.68, 32.48], [-11.22, 11.04, 30.53], [-13.41, 10.15, 30.3], [-5.81, 6.94, 40.57], [-4.09, 5.12, 40.73], [-3.85, 6.48, 38.57], [-6.05, 5.57, 38.61], [-5.81, 6.94, 36.57], [-4.09, 5.11, 36.56], [-3.87, 6.49, 34.49], [-6.05, 5.57, 34.51], [-5.82, 6.96, 32.5], [-4.08, 5.12, 32.44], [-3.84, 6.42, 30.3], [-6.06, 5.58, 30.49], [-9.73, 7.85, 40.57], [-8.0, 6.03, 40.73], [-7.77, 7.39, 38.57], [-9.96, 6.48, 38.61], [-9.73, 7.85, 36.57], [-8.0, 6.02, 36.56], [-7.78, 7.39, 34.51], [-9.96, 6.47, 34.5], [-9.74, 7.88, 32.5], [-8.01, 6.02, 32.45], [-7.76, 7.44, 30.53], [-9.98, 6.56, 30.43], [-13.64, 8.76, 40.57], [-11.92, 6.94, 40.73], [-11.68, 8.3, 38.57], [-1.66, 7.39, 38.61], [-13.64, 8.76, 36.57], [-11.92, 6.94, 36.56], [-11.69, 8.3, 34.5], [-1.67, 7.39, 34.5], [-13.65, 8.77, 32.48], [-11.93, 6.92, 32.43], [-11.69, 8.36, 30.53], [-1.67, 7.44, 30.38], [-6.28, 4.2, 40.57], [-4.56, 2.38, 40.73], [-4.32, 3.75, 38.57], [-6.51, 2.84, 38.61], [-6.28, 4.2, 36.57], [-4.56, 2.38, 36.56], [-4.31, 3.74, 34.51], [-6.51, 2.83, 34.52], [-6.27, 4.19, 32.49], [-4.55, 2.38, 32.47], [-4.34, 3.71, 30.5], [-6.53, 2.82, 30.35], [-10.2, 5.11, 40.57], [-8.47, 3.29, 40.73], [-8.24, 4.66, 38.57], [-10.43, 3.75, 38.61], [-10.19, 5.11, 36.57], [-8.47, 3.29, 36.56], [-8.23, 4.65, 34.49], [-10.43, 3.75, 34.5], [-10.19, 5.12, 32.44], [-8.47, 3.31, 32.42], [-8.27, 4.71, 30.3], [-10.43, 3.69, 30.4], [-1.9, 6.02, 40.57], [-12.39, 4.2, 40.73], [-12.15, 5.57, 38.57], [-2.13, 4.66, 38.61], [-1.9, 6.02, 36.57], [-12.39, 4.2, 36.56], [-12.15, 5.57, 34.5], [-2.13, 4.66, 34.5], [-1.9, 6.03, 32.44], [-12.38, 4.21, 32.44], [-12.15, 5.56, 30.3], [-2.11, 4.59, 30.45], [-2.84, 0.56, 40.57], [-3.15, 10.58, 40.73], [-0.88, 0.1, 38.57], [-5.11, 11.03, 38.61], [-2.84, 0.56, 36.57], [-3.15, 10.58, 36.56], [-0.88, 0.1, 34.5], [-5.11, 11.03, 34.52], [-2.83, 0.56, 32.48], [-3.15, 10.57, 32.46], [-0.88, 0.1, 30.53], [-5.11, 11.04, 30.32], [-6.75, 1.47, 40.57], [-7.06, 11.49, 40.73], [-4.79, 1.01, 38.57], [-6.98, 0.1, 38.61], [-6.75, 1.47, 36.57], [-7.06, 11.49, 36.56], [-4.79, 1.01, 34.5], [-6.99, 0.11, 34.52], [-6.75, 1.47, 32.47], [-7.06, 11.49, 32.47], [-4.8, 1.01, 30.52], [-6.99, 0.09, 30.32], [-10.67, 2.38, 40.57], [-8.94, 0.56, 40.73], [-8.71, 1.93, 38.57], [-10.9, 1.01, 38.61], [-10.66, 2.38, 36.57], [-8.94, 0.56, 36.56], [-8.71, 1.94, 34.49], [-10.9, 1.01, 34.53], [-10.66, 2.36, 32.48], [-8.94, 0.56, 32.47], [-8.71, 1.9, 30.51], [-10.9, 0.99, 30.3], [-2.37, 3.29, 40.57], [-0.64, 1.47, 40.73], [-12.62, 2.84, 38.57], [-2.6, 1.93, 38.61], [-2.37, 3.29, 36.57], [-0.64, 1.47, 36.56], [-12.62, 2.84, 34.5], [-2.6, 1.92, 34.53], [-2.36, 3.26, 32.5], [-0.64, 1.46, 32.49], [-12.62, 2.78, 30.54], [-2.61, 1.9, 30.29]], "largest_force_eV_per_A": 0.013}, "run_times": ["structure search with the learned potential PET-MAD and D3 (264 atoms): 394 s on 16 vCPUs (AMD EPYC).", "r²SCAN+rVV10 potentials and edges of a bulk crystal in our DFT code (12 atoms): 12 s on 16 vCPUs (Intel Xeon).", "HSE06 band edges of a bulk crystal in our DFT code (12 atoms): 23 s on 16 vCPUs (Intel Xeon).", "r²SCAN+rVV10 relaxation of a slab in our DFT code, 3 runs (108 to 264 atoms): 93 to 1,409 s each on 16 vCPUs (AMD EPYC, Intel Xeon).", "r²SCAN+rVV10 single point of a slab in our DFT code, 3 runs (108 to 264 atoms): 39 to 466 s each on 16 vCPUs (AMD EPYC)."]}